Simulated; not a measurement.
{"property": "nucleation of a metal on a surface: a small cluster", "metal": "Mo", "atoms": 3, "substrate": "Si(100)-(2×1), with one Cl on each dimer atom", "series": ["Mo clusters on Si(100)-(2×1), with one Cl on each dimer atom, by the number of atoms", "Clusters of 3 atoms on Si(100)-(2×1), with one Cl on each dimer atom, by the metal", "Clusters of 3 Mo atoms, by the substrate"], "slab": "The slab was cut from the bulk crystal, with 7 atomic layers and an H-capped back. The lowest 2 layers and their H are held. Its cell has 80 atoms.", "method": "Plane-wave PAW DFT, with a dipole correction, a 2×2 k-mesh shifted off Γ and 0.03 eV of Gaussian smearing, from which the energies are extrapolated to none. r²SCAN+rVV10 (cutoff 510 eV) chose the structures. PBEsol (510 eV) and rev-vdW-DF2 (510 eV) relaxed those again wherever they give a value, with no wider search. All are on r²SCAN+rVV10's lattice. In the DFT code each final energy had a search for lower electronic states with collinear spins, which doesn't try every magnetic order. There is no spin–orbit, zero-point or thermal term, and no vibrations were calculated. The free atom is in each method's lowest state, which needn't be the real atom's.", "search": "The learned potentials PET-MAD-S v1.6.0 and PET-OMat-S v1.0.0 (with D3) and a third one relaxed 594 random, grown and altered starts, some of them as deep as the lone adatom, and any that split or came within 4.3 Å of its periodic image was dropped. r²SCAN+rVV10 at 450 eV on a 1×1 k-mesh shifted off Γ began to relax 12 of their low structures, and went on with 1, of which 1 had the full settings. A potential also chose some of the relaxations' steps, but every structure here ends on DFT's own forces (at most 0.06 eV/Å, or 0.08 in the other relaxed methods). In rev-vdW-DF2 the lone adatom is a lower one, at another site or spin than the one that is printed, from a separate search for its diffusion in the same cell. The clusters had no such search, so that is left out of the agreement on the binding's sign.", "definitions": "On the learned potentials most of this metal's clusters break bonds of this surface, so flat and heaped ones aren't compared. The energies are of the lowest structure that was met by relaxing clusters onto the surface, and include any reaction, so the binding against free atoms is only a lower bound. A positive binding is a gain.", "known_errors": "This method missed our own marks against measurements. In r²SCAN+rVV10, dimers' binding on metals had a median error of 47% (0.09 eV; always guessing the measured median gives 34%), too strong in 6 of 14, with the right sign in 10 of 11 changes over 0.1 eV. Lone atoms' binding, nearly all on metals, had a median error of 26% (0.53 eV; always guessing the measured median gives 15%), too strong in 21 of 26, with the right sign in 48 of 62 changes over 0.1 eV. Whether the flat cluster of six is the lower gave the observed wetting in 50 of 59 pairs, and wrongly said 'wets' in 9 and 'does not wet' in 0, while guessing that metals alone are wetted gets 50. No nitride, silica or passivated face was among these. A search of twice the effort from another seed, on 5 random pairs of this sort, ended over 0.1 eV lower for 3 of 10 structures and as much higher for 1 (by at most 0.6 eV, or 4% of that one's binding against free atoms).", "doubts": ["Some of these results are doubtful; see the notes after them."], "energies_eV": {"binding per atom, against lone adatoms": {"r²SCAN+rVV10": 1.32, "PBEsol": 1.0, "rev-vdW-DF2": 1.26}, "energy per atom over the bulk metal": {"r²SCAN+rVV10": 1.65, "PBEsol": 1.57, "rev-vdW-DF2": 1.58}, "binding per atom, against free atoms": {"r²SCAN+rVV10": 4.34, "PBEsol": 5.55, "rev-vdW-DF2": 5.18}}, "agreement_on_the_sign": {"binding per atom, against lone adatoms": "all 2 methods agree"}, "structures_in_r²SCAN+rVV10": {"surface_cell_ang": [[10.87, 0.0], [0.0, 10.87]], "lowest": {"shape": "planar", "distances_between_neighbours_ang": [2.36, 2.49, 2.49], "each_atom's_nearest_in_the_slab_ang": ["Cl 2.27, Cl 2.49, Si 2.52, Si 2.58", "Cl 2.23, Si 2.57, Si 2.57", "Cl 2.27, Cl 2.49, Si 2.52, Si 2.58"], "heights_over_the_clean_slab's_highest_atom_but_H_ang": [0.18, -0.53, 0.17], "slab_bonds_parted": {"Cl–Si": 4}, "largest_move_of_a_slab_atom_but_H_ang": 5.16, "atoms'_Hirshfeld_moments_muB": [0.0, 0.0, 0.0], "moment_of_the_cell_muB": 0.0, "highest_filled_and_lowest_empty_level_on_the_mesh_from_the_vacuum_eV": [-6.13, -5.53], "binding_within_the_cluster_lifted_off_and_frozen_eV": 3.42, "binding_of_that_frozen_cluster_to_the_slab_eV": 9.6, "distance_to_its_periodic_image_ang": 8.6, "atoms_from_its_middle_ang": ["Mo 1.32 0.35 0.24", "Mo -0.98 0.97 -0.47", "Mo -0.34 -1.32 0.23"], "nearest_slab_atoms_ang": ["Cl -1.89 1.87 1.36", "Cl -1.34 -1.72 2.22", "Cl 1.71 1.35 2.23", "Cl 1.90 -1.88 1.17", "Si 2.67 -0.07 -1.86", "Si 0.07 -2.68 -1.86", "Si -1.68 -1.00 -1.95", "Si 1.00 1.68 -1.95", "Si -0.86 0.85 -3.16"]}}, "lone_adatom": {"binding_against_the_free_atom_eV": {"r²SCAN+rVV10": 3.02, "PBEsol": 4.55, "rev-vdW-DF2": 3.91}, "in_r²SCAN+rVV10": {"each_atom's_nearest_in_the_slab_ang": ["Si 2.45, Si 2.45, Si 2.60, Cl 2.77, Si 2.77, Si 2.77"], "heights_over_the_clean_slab's_highest_atom_but_H_ang": [-3.05], "largest_move_of_a_slab_atom_but_H_ang": 0.93, "bader_charge_e": 0.37, "atoms'_Hirshfeld_moments_muB": [0.0], "moment_of_the_cell_muB": 0.0, "highest_filled_and_lowest_empty_level_on_the_mesh_from_the_vacuum_eV": [-5.39, -4.68]}}, "free_atom's_unpaired_electrons": {"r²SCAN+rVV10": 6.0, "PBEsol": 6.0, "rev-vdW-DF2": 6.0, "HSE06+D3(BJ)": 6.0}, "bulk_metal_cohesive_energy_eV": {"r²SCAN+rVV10": 5.99, "PBEsol": 7.12, "rev-vdW-DF2": 6.76}, "clean_slab_in_r²SCAN+rVV10": {"band_edges_from_the_vacuum_on_a_2x2_mesh_through_Gamma_eV": [-6.15, -4.9]}, "other_runs": "Those of the lone adatom, the clean slab and the other references are in this pair's record of two atoms, and each smaller cluster's in its own.", "notes_on_the_results": {"doubts": ["The lone adatom lies 3.0 Å below the slab's highest atom but H, and so in the surface or a hollow of it.", "Under the lowest cluster of 2, a slab atom over 4.5 Å away moved by 0.5 Å, so its energy may include a change of the surface itself.", "In r²SCAN+rVV10 the lone adatom has sunk into the surface, while 3 of the 3 atoms of the cluster that the energies use lie over 1.5 Å higher. So its bindings against lone adatoms include the cost of bringing those up, and don't say how atoms bind when they meet on top of the surface.", "On the learned potentials, bonds of the slab parted under 90% of the clusters of four that were let down on it. Such structures are many, so a lower one may well have been missed, for the lone adatom too."]}, "run_times": ["relaxations with a learned potential, and not DFT, 2 runs (83 atoms): 11 to 18 s each on one shared H100.", "search for a cluster's structures on the learned potential PET-MAD-S v1.6.0 (83 atoms): 1,350 s on 8 vCPUs (AMD EPYC).", "search for a cluster's structures on the learned potential PET-OMat-S v1.0.0 (83 atoms): 842 s on 8 vCPUs (AMD EPYC).", "r²SCAN+rVV10 points of a first look at a cluster, in the DFT code, 5 runs (83 atoms): 175 to 630 s each on 8 vCPUs (AMD EPYC 9755, Intel Xeon).", "r²SCAN+rVV10 points of a first look at a cluster (first steps chosen on PET-MAD-S v1.6.0, corrected to them), in the DFT code, 3 runs (83 atoms): 175 to 222 s each on 8 vCPUs (AMD EPYC, AMD EPYC 9755).", "r²SCAN+rVV10 points of a first look at a cluster (first steps chosen on PET-OMat-S v1.0.0, corrected to them), in the DFT code, 4 runs (83 atoms): 164 to 479 s each on 8 vCPUs (AMD EPYC, Intel Xeon).", "r²SCAN+rVV10 points that relax a cluster (first steps chosen on PET-MAD-S v1.6.0, corrected to them), in the DFT code (83 atoms): 131 s on 8 vCPUs (Intel Xeon).", "r²SCAN+rVV10 points that relax a cluster, with the search for lower states (first steps chosen on PET-MAD-S v1.6.0, corrected to them), in the DFT code (83 atoms): 273 s on 16 vCPUs (AMD EPYC).", "search for a cluster's structures at the lone adatom's depth, on the learned potential PET-MAD-S v1.6.0 (83 atoms): 121 s on 16 vCPUs (AMD EPYC).", "search for a cluster's structures at the lone adatom's depth, on the learned potential PET-OMat-S v1.0.0 (83 atoms): 96 s on 16 vCPUs (Intel Xeon).", "PBEsol points that relax a cluster, with the search for lower states (first steps chosen on PET-MAD-S v1.6.0, corrected to them), in the DFT code (83 atoms): 138 s on 16 vCPUs (Intel Xeon).", "rev-vdW-DF2 points that relax a cluster, with the search for lower states (first steps chosen on PET-MAD-S v1.6.0, corrected to them), in the DFT code (83 atoms): 320 s on 16 vCPUs (Intel Xeon).", "r²SCAN+rVV10 single points of a cluster lifted off its slab, with the search for lower states, in the DFT code (3 atoms): 353 s on 8 vCPUs (AMD EPYC)."]}